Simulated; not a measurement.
{"material": "P2₁/c MoO₂(010) on Pnma YScO₃(110)", "family": "metals on semiconductors and insulators", "design": {"substrate": "YScO3", "film": "MoO2", "fit": 1}, "method": "One abrupt interface between two stoichiometric slabs in vacuum, at 0 K, with the film strained to the substrate. Indices are on the axes of each space group's standard setting. Each crystal was relaxed beforehand in r²SCAN+rVV10 in VASP. The learned potential PET-MAD ranked its faces and endings, and with D3 chose the arrangement, and but for magnetic metals and some other magnets set the film's thinning and inner displacements and each slab's far face, which DFT holds as they are. r²SCAN+rVV10 in our DFT code (PAW, 480 eV, dipole correction) relaxed up to 6 Å on each side of the interface, and the same atoms of each slab alone, for up to three pairs of endings. The values are those of the pair with the highest work of separation less the cost of its two cuts, which is the potential's less what the bare slabs gain in DFT. Band edges are those of the unstrained bulk crystals in HSE06, plus any spin–orbit shift from r²SCAN in VASP, lined up by the atoms' potentials in each slab's middle, and followed to the interface along any field there.", "check_against_measurements": {"summary": "The barriers were compared with published measurements on 249 pairs, whatever face was measured and with a pair's two barriers related by its measured gap, and were 0.45 eV off for electrons and 0.53 for holes (root mean square), with the largest misses on wide gaps. Their differences between two substrates under one metal beat predicting none, though for electrons only narrowly without the gaps of over 5 eV, but those between two metals on one substrate didn't: they were 0.44 eV off against 0.38, though 70% of those measured at 0.2 eV or more had the right sign. The works were compared with those of 62 pairs, mostly from liquid drops on ceramics or glass and then raised by 28% (the median by which the solid metals' calculated surface energies exceed their liquids' measured surface tensions), and were 0.76 J/m² too high on average, most of all on nitrides, SiC and diamond, and their differences were worse than predicting none (1.04 against 0.54 J/m²). The dipole is unchecked. Where two metals' barriers were calculated to differ by 0.65 eV or more, the measured difference was typically a third of that, so a ranking of metals is the calculation's, and may not hold in real contacts. The 25 electron barriers that were calculated at 0.6 eV or less, with 1.5 eV or more for holes, were 0.5 eV too low on average. About a fifth of the library was added after this comparison: most of its magnets, ordered alloys and semimetals, every crystal of over 24 atoms, and those with Pr, Nd or a noble gas. Eleven electron barriers with those metals, seven of them Cr's, were then 0.77 eV off, or 0.43 without Cr on BN, which was 2.2 eV too low. Three more were stopped unfinished.", "properties": {"electron barrier": {"bar": "missed, with an error in a change of substrate of 0.63 eV, against a bar of 0.40 and 1.31 for predicting no change", "least_change_taken_as_resolved": "0.65 eV"}, "hole barrier": {"bar": "missed, with an error in a change of substrate of 0.80 eV, against a bar of 0.40 and 1.71 for predicting no change", "least_change_taken_as_resolved": "0.8 eV"}}, "failed": {"a barrier's change between two metals on one substrate": "an error of 0.44 eV, against a bar of 0.40 and 0.38 for predicting no change", "work of separation": "an error in a change of 1.04 J/m², against a bar of 0.45 and 0.54 for predicting no change"}}, "known_limit": "Against measurements of liquid metals on crystals with a gap, this method's works of separation did worse than predicting no change. They are those of ideal, clean faces, and can be many times the measured ones, above all on diamond, SiC and nitrides.", "warnings": ["MoO₂ is taken to have no magnetic order, and so has no spin here, whether or not r²SCAN would give it a moment.", "Nothing tests how far the two crystals would react in time, or whether this interface could be grown. Other faces, endings or oxygen contents can give very different values."], "caution": "Some of these results are doubtful; see the notes after them.", "substrate": {"formula": "YScO3", "space_group": "Pnma", "lattice_lengths_A": [5.715, 7.888, 5.417], "face": "(110)", "cells_in_the_ending": 1, "outer_planes_before_relaxing": "O₂, YO at 0.7 Å, Sc₂ at 1.4 Å, YO at 2.1 Å (the cut goes through a plane of YO₃, and leaves it partly filled, with O₂)", "on_the_relaxed_bare_face": "each element's outermost atom lies at a depth of 0.0 Å for O, 0.5 Å for Y and 1.2 Å for Sc", "hse06_gap_eV": 6.3, "r2scan_rvv10_gap_without_spin_orbit_coupling_eV": 5.03, "spin_orbit_coupling_included": true, "bare_ionisation_energy_eV": 7.58, "bare_electron_affinity_eV": 1.27}, "film": {"formula": "MoO2", "space_group": "P2_1/c", "lattice_lengths_A": [5.534, 4.865, 5.636], "face": "(010)", "cells_in_the_ending": 1, "outer_planes_before_relaxing": "O₂, Mo₂ at 1.1 Å, O₂ at 2.1 Å, O₂ at 2.5 Å", "on_the_relaxed_bare_face": "each element's outermost atom lies at a depth of 0.0 Å for O and 1.3 Å for Mo", "note": "The lattice lengths are the unstrained crystal's, and the bare levels the strained film's.", "bare_work_function_eV": 4.78}, "fit": "2 cells of MoO₂(010) on 1 of YScO₃(110), with [100] along [001], in 52.8 Å² and 140 atoms; the film is strained by +0.2% and −2.3% in the plane and +1.4% along its normal", "values": {"electron_barrier_eV": 3.35, "hole_barrier_eV": 2.96, "work_of_separation_J_per_m2": 2.4, "shortest_distance_across_A": 1.88, "interface_dipole_eV": 0.16}, "standard_errors": {"work_of_separation_J_per_m2": 0.05, "electron_barrier_eV": 0.07, "hole_barrier_eV": 0.07, "interface_dipole_eV": 0.93, "shortest_distance_across_A": 0.03}, "definitions": {"electron_barrier_eV": "The substrate's conduction edge less the Fermi level.", "hole_barrier_eV": "The Fermi level less the substrate's valence edge.", "work_of_separation_J_per_m2": "The energy to part the interface into two relaxed slabs, with the film still strained.", "shortest_distance_across_A": "The shortest distance between an atom of the substrate and one of the film.", "interface_dipole_eV": "How far joining raises the film's levels against the substrate's, from where a common vacuum level puts them.", "standard_errors": "Rough allowances for tied endings, a field in a slab, charge in r²SCAN's bands or a semimetal's gap on the k-mesh. They aren't statistical, and leave out the method's own error."}, "search": ["the learned potential PET-MAD, with D3's dispersion, relaxed 64 placings of 2 pairs of endings, and has a work of separation of 2.18 J/m² for this one", "YScO₃ ends, before relaxing and in one cell of its face, in O₂, YO at 0.7 Å, Sc₂ at 1.4 Å, YO at 2.1 Å (the cut goes through a plane of YO₃, and leaves it partly filled, with O₂)", "MoO₂ ends, before relaxing and in one cell of its face, in O₂, Mo₂ at 1.1 Å, O₂ at 2.1 Å, O₂ at 2.5 Å"], "other_endings": ["in the same DFT with YScO₃ ending in Y, O₂ at 0.5 Å, O at 0.9 Å, Sc₂ at 1.5 Å (the cut goes through a plane of YO₃, and leaves it partly filled, with O₂), which ranks 0.01 J/m² behind: electron barrier 3.20 eV, hole barrier 3.10 eV, dipole +2.03 eV and work of separation 2.30 J/m², with a bare ionisation energy of 5.86 eV for YScO₃ and Mo–O nearest across (its joined cell's furthest atom, of O, moved 1.06 Å; less sure, for a rearranged bare slab)", "another pair of endings ties with the first, in this ranking or in the potential's alone, so its values could have come first"], "bonding": "shortest distance across 1.88 Å (Mo–O, the film's atom first); contacts within 1.17 times their covalent radii and 0.7 Å of both atoms' shortest: Mo–O 5.7 per nm² at 1.88–1.98 Å, O–Sc 7.6 per nm² at 2.07–2.63 Å, O–Y 5.7 per nm² at 2.19–2.80 Å", "structure": {"cell_A": [[5.417, 0.0, 0.0], [0.0, 9.741, 0.0], [0.0, 0.0, 44.8]], "symbols": "O O Y O Sc Sc O Y O O O O Y O Sc Sc O Y O O O O Y O Sc Sc O Y O O O O Y O Sc Sc O Y O O O O Y O Sc Sc O Y O O O O Y O Sc Sc O Y O O O O Y O Sc Sc O Y O O O O Y O Sc Sc O Y O O O O Mo Mo O O O O Mo Mo O O O O Mo Mo O O O O Mo Mo O O O O Mo Mo O O O O Mo Mo O O O O Mo Mo O O O O Mo Mo O O O O Mo Mo O O O O Mo Mo O O", "substrate_atoms": 80, "positions_from_the_learned_potential_A": [[0.7, 5.64, 6.75], [3.44, 7.28, 7.28], [2.66, 5.24, 7.32], [3.9, 3.23, 7.46], [2.57, 2.07, 8.28], [5.25, 6.8, 8.0], [1.34, 0.5, 8.5], [2.68, 8.5, 8.98], [1.79, 3.79, 8.97], [4.27, 5.47, 9.24], [1.55, 6.61, 9.34], [4.78, 8.32, 9.5], [5.09, 3.46, 9.4], [3.81, 1.44, 9.7], [0.12, 0.33, 10.26], [2.6, 5.18, 10.44], [1.7, 8.98, 11.0], [0.08, 7.03, 11.23], [0.75, 2.13, 11.15], [3.72, 3.71, 11.44], [1.01, 5.01, 11.67], [3.38, 6.6, 11.78], [2.85, 1.66, 11.81], [4.4, 9.49, 12.06], [2.71, 8.38, 12.67], [0.0, 3.51, 12.67], [1.03, 7.31, 13.25], [2.61, 5.32, 13.53], [2.01, 0.43, 13.56], [4.39, 2.05, 13.78], [1.68, 3.3, 13.87], [4.71, 4.92, 14.09], [5.31, 0.02, 14.12], [3.73, 7.78, 14.4], [0.0, 6.71, 14.98], [2.71, 1.84, 14.98], [1.68, 5.63, 15.56], [0.1, 3.65, 15.85], [0.7, 8.49, 15.88], [3.73, 0.37, 16.09], [1.03, 1.62, 16.19], [3.41, 3.24, 16.41], [2.81, 8.09, 16.44], [4.39, 6.11, 16.72], [2.71, 5.03, 17.3], [0.0, 0.16, 17.3], [1.03, 3.95, 17.88], [2.61, 1.97, 18.16], [2.01, 6.82, 18.19], [4.39, 8.44, 18.41], [1.68, 9.68, 18.5], [4.71, 1.56, 18.72], [5.31, 6.41, 18.75], [3.73, 4.43, 19.03], [0.0, 3.35, 19.61], [2.71, 8.22, 19.61], [1.62, 2.2, 20.24], [0.14, 0.3, 20.5], [0.7, 5.13, 20.49], [3.8, 6.77, 20.66], [1.06, 8.03, 20.83], [3.43, 9.63, 21.03], [2.82, 4.8, 21.09], [4.34, 2.92, 21.34], [2.78, 1.68, 21.96], [0.04, 6.53, 21.88], [1.21, 0.49, 22.68], [2.56, 8.32, 22.76], [2.01, 3.43, 22.86], [4.32, 5.2, 23.1], [1.83, 6.26, 22.89], [4.73, 8.0, 23.2], [5.28, 3.19, 23.35], [4.06, 1.27, 23.47], [5.35, 0.0, 24.19], [2.62, 4.77, 24.27], [1.37, 8.3, 25.07], [5.02, 6.79, 25.03], [4.12, 3.43, 25.32], [0.78, 5.07, 25.07], [2.94, 8.73, 38.05], [3.89, 1.73, 37.71], [3.72, 0.09, 36.7], [5.06, 2.76, 36.6], [5.39, 0.92, 35.85], [1.38, 3.23, 35.75], [2.69, 0.81, 35.32], [3.96, 3.42, 35.24], [1.08, 0.37, 34.25], [2.4, 2.47, 34.19], [4.92, 9.17, 33.32], [0.76, 2.04, 33.2], [2.12, 9.33, 32.83], [3.58, 1.87, 32.75], [3.76, 0.03, 31.81], [5.12, 2.82, 31.73], [5.31, 0.95, 30.87], [1.37, 3.25, 30.77], [2.71, 0.81, 30.35], [3.97, 3.42, 30.23], [1.05, 0.4, 29.4], [2.37, 2.47, 29.32], [4.86, 9.18, 28.41], [0.66, 2.06, 28.41], [2.0, 9.38, 27.86], [3.45, 1.92, 27.73], [3.79, 0.09, 27.07], [5.11, 2.81, 26.75], [5.24, 0.95, 26.03], [1.46, 3.01, 26.03], [0.23, 3.86, 38.05], [1.18, 6.6, 37.71], [1.01, 4.96, 36.7], [2.35, 7.63, 36.6], [2.68, 5.79, 35.85], [4.09, 8.1, 35.75], [5.4, 5.68, 35.32], [1.25, 8.29, 35.24], [3.79, 5.24, 34.25], [5.1, 7.34, 34.19], [2.21, 4.3, 33.32], [3.47, 6.91, 33.2], [4.83, 4.46, 32.83], [0.87, 6.74, 32.75], [1.05, 4.9, 31.81], [2.41, 7.69, 31.73], [2.63, 5.84, 30.84], [4.07, 8.1, 30.73], [0.05, 5.69, 30.3], [1.25, 8.24, 30.21], [3.78, 5.29, 29.34], [5.08, 7.33, 29.26], [2.26, 4.34, 28.4], [3.4, 6.96, 28.26], [4.86, 4.52, 27.82], [0.72, 6.8, 27.4], [1.13, 4.75, 26.94], [2.41, 7.82, 26.68], [3.03, 6.07, 25.85], [3.92, 8.66, 25.56]], "relaxed_positions_A": [[0.7, 5.64, 6.75], [3.44, 7.28, 7.28], [2.66, 5.24, 7.32], [3.9, 3.23, 7.46], [2.57, 2.07, 8.28], [5.25, 6.8, 8.0], [1.34, 0.5, 8.5], [2.68, 8.5, 8.98], [1.79, 3.79, 8.97], [4.27, 5.47, 9.24], [1.55, 6.61, 9.34], [4.78, 8.32, 9.5], [5.09, 3.46, 9.4], [3.81, 1.44, 9.7], [0.12, 0.33, 10.26], [2.6, 5.18, 10.44], [1.7, 8.98, 11.0], [0.08, 7.03, 11.23], [0.75, 2.13, 11.15], [3.72, 3.71, 11.44], [1.01, 5.01, 11.67], [3.38, 6.6, 11.78], [2.85, 1.66, 11.81], [4.4, 9.49, 12.06], [2.71, 8.38, 12.67], [0.0, 3.51, 12.67], [1.03, 7.31, 13.25], [2.61, 5.32, 13.53], [2.01, 0.43, 13.56], [4.39, 2.05, 13.78], [1.68, 3.3, 13.87], [4.71, 4.92, 14.09], [5.31, 0.02, 14.12], [3.73, 7.78, 14.4], [0.0, 6.71, 14.98], [2.71, 1.84, 14.98], [1.68, 5.63, 15.56], [0.1, 3.65, 15.85], [0.7, 8.49, 15.88], [3.73, 0.37, 16.09], [1.03, 1.62, 16.19], [3.41, 3.24, 16.41], [2.81, 8.09, 16.44], [4.39, 6.11, 16.72], [2.71, 5.03, 17.3], [0.0, 0.16, 17.3], [1.03, 3.95, 17.88], [2.61, 1.97, 18.16], [2.01, 6.82, 18.19], [4.39, 8.44, 18.41], [1.68, 9.68, 18.5], [4.71, 1.56, 18.72], [5.31, 6.41, 18.75], [3.73, 4.43, 19.03], [0.0, 3.35, 19.61], [2.71, 8.22, 19.61], [1.63, 2.21, 20.24], [0.14, 0.3, 20.5], [0.71, 5.13, 20.49], [3.79, 6.77, 20.66], [1.05, 8.03, 20.82], [3.42, 9.63, 21.02], [2.81, 4.79, 21.11], [4.35, 2.9, 21.35], [2.78, 1.67, 21.97], [0.04, 6.52, 21.86], [1.21, 0.48, 22.68], [2.55, 8.31, 22.75], [2.0, 3.41, 22.87], [4.31, 5.2, 23.11], [1.81, 6.25, 22.89], [4.72, 8.01, 23.17], [5.28, 3.18, 23.37], [4.06, 1.24, 23.48], [5.37, -0.01, 24.22], [2.63, 4.69, 24.32], [1.41, 8.3, 25.05], [5.0, 6.75, 24.94], [4.14, 3.45, 25.32], [0.79, 5.07, 25.06], [2.97, 8.75, 38.04], [3.92, 1.75, 37.7], [3.75, 0.11, 36.69], [5.1, 2.78, 36.6], [5.42, 0.94, 35.85], [1.41, 3.25, 35.74], [2.73, 0.83, 35.31], [3.99, 3.44, 35.24], [1.11, 0.39, 34.24], [2.43, 2.49, 34.18], [4.95, 9.2, 33.31], [0.79, 2.06, 33.19], [2.16, 9.35, 32.83], [3.61, 1.89, 32.74], [3.79, 0.05, 31.8], [5.15, 2.84, 31.73], [5.35, 0.98, 30.88], [1.41, 3.26, 30.77], [2.75, 0.81, 30.35], [4.0, 3.42, 30.23], [1.08, 0.43, 29.38], [2.41, 2.47, 29.3], [4.86, 9.23, 28.42], [0.68, 2.09, 28.4], [2.02, 9.41, 27.84], [3.49, 1.93, 27.74], [3.78, 0.1, 27.04], [5.19, 2.86, 26.76], [5.25, 1.0, 26.02], [1.49, 3.03, 26.01], [0.26, 3.88, 38.04], [1.21, 6.62, 37.7], [1.04, 4.98, 36.69], [2.39, 7.65, 36.6], [2.71, 5.81, 35.85], [4.12, 8.12, 35.74], [5.43, 5.7, 35.31], [1.28, 8.31, 35.24], [3.82, 5.26, 34.24], [5.14, 7.36, 34.18], [2.24, 4.33, 33.31], [3.5, 6.93, 33.19], [4.86, 4.48, 32.83], [0.91, 6.76, 32.74], [1.08, 4.92, 31.8], [2.44, 7.72, 31.73], [2.65, 5.86, 30.84], [4.11, 8.12, 30.74], [0.06, 5.7, 30.31], [1.29, 8.27, 30.22], [3.82, 5.31, 29.32], [5.11, 7.35, 29.25], [2.26, 4.33, 28.42], [3.42, 6.99, 28.26], [4.87, 4.55, 27.81], [0.77, 6.81, 27.48], [1.17, 4.84, 26.95], [2.43, 7.82, 26.68], [3.01, 6.05, 25.86], [4.01, 8.6, 25.58]], "largest_force_eV_per_A": 0.044}, "notes_on_the_results": {"warnings": ["YScO₃'s bare levels, and so the dipole, are those of its partly filled plane, and may be far from a real surface's. So may the line-up, where the crystals hardly bond.", "The joined cell has rearranged, moving an atom of O in YScO₃ by 2.9 Å, and another search could end elsewhere.", "Alone, the slab of MoO₂ has rearranged, moving an atom of O by 1.2 Å. Its bare levels are that slab's, and the work is measured against it."]}, "run_times": ["structure search with the learned potential PET-MAD and D3 (140 atoms): 680 s on 16 vCPUs (AMD EPYC).", "r²SCAN+rVV10 potentials and edges of a bulk crystal in our DFT code (20 atoms): 13 s on 16 vCPUs (AMD EPYC).", "HSE06 band edges of a bulk crystal in our DFT code (20 atoms): 14 s on 60 vCPUs (AMD EPYC).", "r²SCAN+rVV10 relaxation of a slab in our DFT code, 5 runs (60 to 140 atoms): 55 to 795 s each on 16 vCPUs (AMD EPYC, Intel Xeon).", "r²SCAN+rVV10 single point of a slab in our DFT code, 5 runs (60 to 140 atoms): 54 to 288 s each on 16 vCPUs (AMD EPYC, Intel Xeon)."]}